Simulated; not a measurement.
{"formula": "Sc2Si9B36C", "space_group": "Cm", "property": "Bader charges", "method": {"name": "r²SCAN, with Bader's analysis of the density", "program": "our DFT code", "known_error": "In our tests on over 100 crystals, our DFT code's and VASP's mean charges of an element differed by 0.01 e in the median, and by about 0.3 e at most, in perchlorates, where our DFT code's match a calculation with all the electrons."}, "notes": ["Sites are numbered by element in the order of the structure's list, and are given only where an element's atoms differ by 0.05 e or more.", "A Bader charge is not an oxidation state: in a salt it's usually smaller, and in an alloy it also counts how the atoms share the space.", "Our own script averages the atoms' charges, and gives any maximum of the density on a bond between two like atoms of a non-metal or metalloid to those atoms.", "The remaining notes are on the crystal's structure and ground state.", "In an intermetallic compound, boride, carbide or silicide of a transition metal, the gap in r²SCAN can be too wide as well as too narrow."], "structure": {"cell": {"a": 12.399, "b": 10.061, "c": 7.943, "beta": 105.45}, "sites": [["Sc", "4b", 0.0019, 0.2509, -0.0027], ["Si", "2a", 0.0119, 0, 0.8411], ["Si", "2a", 0.1763, 0, 0.0739], ["Si", "2a", 0.3184, 0, 0.9287], ["Si", "2a", 0.4858, 0, 0.1551], ["Si", "2a", 0.7946, 0, 0.4569], ["Si", "4b", 0.2093, 0.1948, 0.2438], ["Si", "4b", 0.2911, 0.1936, 0.7571], ["B", "2a", 0.6235, 0, 0.0542], ["B", "2a", 0.7326, 0, 0.7739], ["B", "2a", 0.755, 0, 0.2043], ["B", "2a", 0.8715, 0, 0.9352], ["B", "4b", 0.0143, 0.157, 0.6777], ["B", "4b", 0.0385, 0.0865, 0.4805], ["B", "4b", 0.0528, 0.3248, 0.7011], ["B", "4b", 0.0925, 0.2211, 0.3774], ["B", "4b", 0.1029, 0.3708, 0.5168], ["B", "4b", 0.1326, 0.2069, 0.6082], ["B", "4b", 0.138, 0.4097, 0.8716], ["B", "4b", 0.2133, 0.3548, 0.0799], ["B", "4b", 0.2834, 0.3563, 0.9104], ["B", "4b", 0.3584, 0.4094, 0.1245], ["B", "4b", 0.3694, 0.1999, 0.3924], ["B", "4b", 0.4013, 0.3545, 0.4944], ["B", "4b", 0.4098, 0.214, 0.6261], ["B", "4b", 0.4469, 0.3213, 0.3013], ["B", "4b", 0.4616, 0.0837, 0.5226], ["B", "4b", 0.4893, 0.1516, 0.3264], ["C", "2a", 0.6826, 0, 0.5656]], "relaxed_in": "r²SCAN", "starting_structure": "a guess, made by putting other elements into another crystal's structure, and relaxing or resizing it with learned potentials"}, "values": {"mean_charges_e": {"Sc": 1.78, "Si": 1.18, "B": -0.32, "C": -2.52}, "charges_of_unlike_sites_e": {"Si1": 1.25, "Si2": -0.44, "Si3": -0.4, "Si4": 1.22, "Si5": 2.59, "Si6": 1.59, "Si7": 1.6, "B1": -0.64, "B2": 0.7, "B3": -0.66, "B4": -0.67, "B5": -0.7, "B6": 0.14, "B7": -0.11, "B8": -0.63, "B9": 0.67, "B10": -0.58, "B11": -0.11, "B12": -0.63, "B13": -0.66, "B14": -0.05, "B15": -0.54, "B16": -0.67, "B17": -0.61, "B18": -0.06, "B19": 0.1, "B20": -0.72}, "mean_basin_volumes_Å3": {"Sc": 10.9, "Si": 12.8, "B": 9.0, "C": 14.4}}, "ground_state": {"method": "r²SCAN", "program": "our DFT code", "energy_above_hull_meV_per_atom": 0, "magnetic_order": "none"}, "run_times": {"this_property": ["Our DFT code, r²SCAN single point with Bader charges (48 atoms, 90 k-points): 45 s on 16 vCPUs (AMD EPYC)."]}}